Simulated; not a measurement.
{"reaction": "WOCl4 + NH3 → W(NH2)(OH)Cl4", "what": "Addition in the gas: the H–NH2 bond of NH3 adds across W=O, with NH2 going to W.", "about": "One reaction of two uncharged molecules in the gas. The first is a precursor for atomic layer or chemical vapour deposition, a fragment of one or the product of its earlier exchanges, and the other a co-reactant, etchant, by-product or radical that it may meet. Such reactions run where doses overlap, and are only analogues of those on a surface. The reaction was listed by rule, so the same pair may react faster in another way, and its molecules may never have been made. Each is taken as a monomer, though some, such as BH3 and many of Al's, dimerise. Formulas show which atoms are joined, and no multiple bonds.", "method": {"program": "PySCF 2.15.1, in Gaussian basis sets with density fitting. Elements beyond Kr have scalar-relativistic core potentials, and lighter ones no relativity.", "search": "The learned potential OrbMol-v2 searched each molecule's shapes, conformers and spins. It sought the path from random guesses with the bonds half made, and by drawing the free molecules together, and followed each saddle down on both sides. Isomers of one complex are taken to interconvert freely.", "structures": "The lowest few forms of each molecule and the lowest path's saddles were relaxed in ωB97X-D3(BJ), in def2-TZVP with def2-SVP on C and H. So were that path's intermediates, and the reactants' complex and the deepest one where the potential binds them by over 34 kJ/mol, in one whole spin. That functional also gave the harmonic vibrations (by finite differences), the dipoles, the Mayer bond orders and the Hirshfeld charges, whose free atoms are spherical, spin-restricted Hartree–Fock ones.", "energies": "Single points on those structures in def2-TZVPD, with no counterpoise correction. ωB97M-V is the main method, and each molecule has the spin that is lowest in it. Open shells are unrestricted, and so is a singlet saddle, pair's complex or molecule with a partly filled d shell, where ωB97X-D3(BJ) finds that lower. Those states were tested for stability only in that functional, from which the others start. The d⁰ molecules of Cr, Ru and Os were tested too, unless a doubt says otherwise, but are taken as open shells only where all four functionals prefer that by 8 kJ/mol or more, since exact exchange favours it. Other singlet molecules are restricted and untested. r²SCAN has no exact exchange, and usually puts barriers too low. Spin–orbit coupling is left out, but for the levels of free O, OH and halogen atoms, which are from separate first-order PBE0 runs in our DFT code.", "CCSD(T)": "On restricted Hartree–Fock orbitals with a frozen core, in def2-TZVPP, plus MP2's change on going to def2-QZVPP. It isn't extrapolated to a complete basis. Transition metals' outer s and p shells, and the d shells of Ga to Br and In to I, are correlated in these valence bases with no counterpoise correction, which overbinds their saddles and complexes (by up to 26 kJ/mol, or 39%, in a few tests in MP2).", "thermal_terms": "Ideal gases at 1 bar, of rigid rotors with unscaled harmonic vibrations, each in one conformer. The entropy of modes under about 100 cm⁻¹ is damped by Grimme's formula. All the methods share these terms.", "rates": "Transition-state theory from the free reactants over each saddle, with Eckart's tunnelling. That is in series with their meeting, as hard spheres 5 Å across, and with the products' parting, by detailed balance with such a meeting (or for a single product, with its falling apart at kT/h). They're forward rates, in the limit of high pressure, with any complex in a steady state. An error of 10 kJ/mol changes one eightfold at 300 °C. The shared entropies' error can be tenfold too, and isn't in the spread."}, "known_errors": ["Against measurements on small molecules, ωB97M-V missed three of our five marks. Its reaction enthalpies are off by 7 kJ/mol on average (8%) in 27 cases with no transition metal, which passed, and by 20 (24%) in 14 with one, which missed. Its 16 rates of abstraction are off threefold on average, which passed. Its 12 other rates are off twentyfold, and their changes between like cases by 106%, which missed. The worst are its only two of transition metals: Ti(NMe2)4 with NH3 is ten million times too slow, for no known reason, and Fe(CO)4 with H2, which changes spin, 20,000 times too fast. Its 20 activation energies are off by 7 kJ/mol (42%), which missed. In that order CCSD(T), which lacks that Ti case, is off by 6%, 16%, elevenfold, eightfold and 21%. Four more cases have no calculated rate. Nearly all the rates are of silanes and germanes, and none is of Mo, W, Ru, Rh or Ir, nor of an exchange between centres, a silylation, an addition to an oxo or a transfer of O.", "In 47 random cases with a rate, most of them small, a separate search from other random starts gave one over ten times higher in 1 (2%), by 300,000 times, and over ten times lower in 2.", "DFT refines only the potential's lowest saddle for a stage, unless that fails. "], "molecules": {"WOCl4": {"spin": "singlet", "charges_e": ["W +0.69"], "dipole_D": 0.46, "symmetry_number": 4}, "NH3": {"spin": "singlet", "reacting_bonds": ["H–N 1.01 Å, order 1.00"], "dipole_D": 1.7, "symmetry_number": 3}, "W(NH2)(OH)Cl4": {"spin": "singlet", "reacting_bonds": ["W–N 1.93 Å, order 1.32", "H–O 0.97 Å, order 0.92"], "charges_e": ["W +0.65"], "dipole_D": 3.44, "symmetry_number": 1}}, "the_parted_bond_in_the_product": "H–N 3.77 Å, order 0.00", "reaction_enthalpy_at_298_K_kJ_mol": {"ωB97M-V": 35.7, "PW6B95-D3(BJ)": 30.4, "PBE0-D3(BJ)": 28.0, "r²SCAN-D4": 24.7, "CCSD(T)": 41.4, "range": "16.7 kJ/mol, 52% of their mean size", "signs": "agree"}, "of_which_zero_point_kJ_mol": 7.8, "reaction_entropy_at_298_K_J_mol_K": -145.0, "ωB97M-V_reaction_free_energy_at_1_bar_kJ_mol": {"100 °C": 89.9, "200 °C": 104.3, "300 °C": 118.4, "400 °C": 132.2}, "paths": [{"whole_spin": "singlet", "tries": 192, "path": "The lowest found. A lower one may exist.", "stages": [{"saddle_between": "the reactants' complex and the product, by descents in DFT", "imaginary_mode_cm-1": "709i", "enthalpy_over_the_free_reactants_at_298_K_kJ_mol": {"ωB97M-V": 123.8, "PW6B95-D3(BJ)": 119.8, "PBE0-D3(BJ)": 112.3, "r²SCAN-D4": 107.1, "CCSD(T)": 127.1, "range": "20.0 kJ/mol, 17% of their mean size", "signs": "agree"}, "of_which_zero_point_kJ_mol": -1.1, "entropy_at_298_K_J_mol_K": -144.5, "parting": ["H–N 1.58 Å, order 0.20"], "forming": ["W–N 2.15 Å, order 0.81", "H–O 1.06 Å, order 0.70"], "charge_on_the_first_reactants_atoms_e": -0.03, "structure_Å": "W 0.00 0.00 0.00; Cl 1.76 -0.12 -1.48; Cl -1.85 -0.53 -1.19; Cl -0.12 2.21 -0.59; Cl 0.47 -2.19 0.46; O -0.81 0.28 1.60; N 1.50 0.54 1.44; H 2.21 -0.17 1.56; H 2.00 1.39 1.19; H 0.08 0.52 2.12"}], "lowest_complexes_found": [{"what": "the reactants' complex", "enthalpy_over_the_free_reactants_at_298_K_kJ_mol": {"ωB97M-V": -69.7, "PW6B95-D3(BJ)": -65.7, "PBE0-D3(BJ)": -68.0, "r²SCAN-D4": -66.8, "range": "4.0 kJ/mol, 6% of their mean size", "signs": "agree"}, "entropy_at_298_K_J_mol_K": -135.0, "parting": ["H–N 1.02 Å, order 0.95"], "forming": ["W–N 2.27 Å, order 0.50", "H–O 2.63 Å, order 0.00"], "charge_on_the_first_reactants_atoms_e": -0.3}]}], "rates": {"°C": [100, 200, 300, 400], "log10_rate_constant_cm3_per_molecule_and_s": {"ωB97M-V": [-31.2, -27.4, -24.9, -23.1], "PW6B95-D3(BJ)": [-30.6, -27.0, -24.5, -22.8], "PBE0-D3(BJ)": [-29.6, -26.1, -23.9, -22.2], "r²SCAN-D4": [-28.8, -25.6, -23.4, -21.8], "CCSD(T)": [-31.6, -27.8, -25.2, -23.4], "range": [2.8, 2.2, 1.8, 1.6]}, "ωB97M-V_log10_chance_per_collision": [-21.9, -18.2, -15.8, -14.0], "ωB97M-V_limited_at_300_°C_by": "a saddle", "ωB97M-V_tunnelling_factor_at_the_highest_saddle": [1.4, 1.2, 1.2, 1.1]}, "doubts": ["A single product has to lose its energy in collisions, so at a reactor's low pressure the rate can be far lower, or the product may fall apart in another way."], "run_times": ["search over shapes, conformers and spins, with the learned potential OrbMol-v2, 3 runs (4 to 10 atoms): 12 to 50 s each on 4 vCPUs (AMD EPYC).", "ωB97X-D3(BJ) relaxations and vibrations, and single points in four functionals, in PySCF, 2 runs (6 to 10 atoms): 356 to 1,889 s each on 8 vCPUs (AMD EPYC).", "ωB97X-D3(BJ) relaxations and vibrations, and single points in four functionals, in PySCF (4 atoms): 16 s on 4 vCPUs (AMD EPYC).", "search for a reaction's path, with the learned potential OrbMol-v2, 2 runs (10 atoms): 186 to 315 s each on 16 vCPUs (AMD EPYC).", "ωB97X-D3(BJ) saddle search and vibrations, and single points in four functionals, in PySCF (10 atoms): 2,747 s on 8 vCPUs (AMD EPYC).", "ωB97X-D3(BJ) relaxation of a complex, its vibrations, and single points in four functionals, in PySCF (10 atoms): 762 s on 8 vCPUs (Intel Xeon).", "CCSD(T) in a triple-zeta basis, and MP2 in that and a quadruple-zeta one, in PySCF, 2 runs (10 atoms): 1,646 to 1,804 s each on 16 vCPUs (Intel Xeon).", "CCSD(T) in a triple-zeta basis, and MP2 in that and a quadruple-zeta one, in PySCF (6 atoms): 892 s on 8 vCPUs (AMD EPYC).", "CCSD(T) in a triple-zeta basis, and MP2 in that and a quadruple-zeta one, in PySCF (4 atoms): 8 s on 4 vCPUs (AMD EPYC)."]}